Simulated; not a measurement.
{"material": "P-3m1 CaMg₂Sb₂(0001) on P6₃/mmc K₃Bi(0001)", "family": "junctions of semiconductors and insulators", "design": {"substrate": "K3Bi", "film": "CaMg2Sb2", "fit": 1}, "method": "One abrupt interface between two stoichiometric slabs in vacuum, at 0 K, with the film strained to the substrate. Indices are on the axes of each space group's standard setting. Each crystal was relaxed beforehand in r²SCAN+rVV10 in VASP. The learned potential PET-MAD ranked its faces and endings, and with D3 chose the arrangement, and but for magnetic metals and some other magnets set the film's thinning and inner displacements and each slab's far face, which DFT holds as they are. r²SCAN+rVV10 in our DFT code (PAW, 480 eV, dipole correction) relaxed up to 6 Å on each side of the interface, and the same atoms of each slab alone, for up to three pairs of endings. The values are those of the pair with the highest work of separation less the cost of its two cuts, which is the potential's less what the bare slabs gain in DFT. Band edges are those of the unstrained bulk crystals in HSE06, plus any spin–orbit shift, lined up by the atoms' potentials in each slab's middle, and followed to the interface along any field there. The spin–orbit shifts of K₃Bi are HSE06's own, on that build. They're how far the whole zone's edges move, against the mean potential, when the coupling is turned on. The spin–orbit shifts of CaMg₂Sb₂ are from r²SCAN in VASP.", "check_against_measurements": {"summary": "The valence offsets were compared with published measurements on 103 pairs, whatever face was measured, and the conduction offsets on 40, many of them derived from measured gaps. They were 0.91 and 0.93 eV off (root mean square). Half of the valence offsets were within 0.38 eV, but 19 missed by over 1 eV, and the worst by 3.9 eV. Sorted afterwards, those with a face that is said to be made neutral by a partly filled plane, or with a warning of a field, did no better than predicting no change, and those with a gap of over 6 eV were about 1.2 eV off. The work and the dipole are unchecked. About a fifth of the library was added after this comparison: most of its magnets, ordered alloys and semimetals, every crystal of over 24 atoms, and those with Pr, Nd or a noble gas.", "properties": {"valence offset": {"bar": "missed, with a mean error in a change of 0.92 eV, against a bar of 0.35 and 1.76 for predicting no change", "least_change_taken_as_resolved": "0.95 eV"}, "conduction offset": {"bar": "missed, with a mean error in a change of 0.70 eV, against a bar of 0.35 and 1.42 for predicting no change", "least_change_taken_as_resolved": "0.95 eV"}}}, "warnings": ["Nothing tests how far the two crystals would react in time, or whether this interface could be grown. Other faces, endings or oxygen contents can give very different values."], "caution": "Some of these results are doubtful; see the notes after them.", "substrate": {"formula": "K3Bi", "space_group": "P6_3/mmc", "lattice_lengths_A": [6.129, 6.129, 10.856], "face": "(0001)", "cells_in_the_ending": 1, "outer_planes_before_relaxing": "K, KBi at 1.8 Å", "on_the_relaxed_bare_face": "each element's outermost atom lies at a depth of 0.0 Å for K and 1.8 Å for Bi", "hse06_gap_eV": 0.06, "r2scan_rvv10_gap_without_spin_orbit_coupling_eV": 0.44, "spin_orbit_coupling_included": true, "bare_ionisation_energy_eV": 2.26, "bare_electron_affinity_eV": 2.2}, "film": {"formula": "CaMg2Sb2", "space_group": "P-3m1", "lattice_lengths_A": [4.652, 4.652, 7.538], "face": "(0001)", "cells_in_the_ending": 1, "outer_planes_before_relaxing": "Mg, Sb at 0.9 Å, Ca at 2.8 Å", "on_the_relaxed_bare_face": "each element's outermost atom lies at a depth of 0.0 Å for Mg, 0.6 Å for Sb and 2.6 Å for Ca", "note": "The lattice lengths are the unstrained crystal's, and the bare levels the strained film's.", "hse06_gap_eV": 1.17, "r2scan_rvv10_gap_without_spin_orbit_coupling_eV": 1.15, "spin_orbit_coupling_included": true, "bare_ionisation_energy_eV": 3.81, "bare_electron_affinity_eV": 2.64}, "fit": "7 cells of CaMg₂Sb₂(0001) on 4 of K₃Bi(0001), with [1-540] along [11-20], in 130.1 Å² and 185 atoms; the film is strained by −0.4% and −0.4% in the plane and +0.3% along its normal", "values": {"valence_offset_eV": -0.39, "conduction_offset_eV": 0.72, "work_of_separation_J_per_m2": 0.56, "shortest_distance_across_A": 2.83, "interface_dipole_eV": 1.16, "alignment": "straddling (type I), with the lower conduction edge in K₃Bi and the higher valence edge in K₃Bi"}, "standard_errors": {}, "definitions": {"valence_offset_eV": "The film's valence edge less the substrate's.", "conduction_offset_eV": "The film's conduction edge less the substrate's.", "work_of_separation_J_per_m2": "The energy to part the interface into two relaxed slabs, with the film still strained.", "shortest_distance_across_A": "The shortest distance between an atom of the substrate and one of the film.", "interface_dipole_eV": "How far joining raises the film's levels against the substrate's, from where a common vacuum level puts them."}, "search": ["the learned potential PET-MAD, with D3's dispersion, relaxed 32 placings, and has a work of separation of 0.64 J/m² for this one", "K₃Bi ends, before relaxing and in one cell of its face, in K, KBi at 1.8 Å", "CaMg₂Sb₂ ends, before relaxing and in one cell of its face, in Mg, Sb at 0.9 Å, Ca at 2.8 Å"], "other_endings": [], "bonding": "shortest distance across 2.83 Å (Mg–Bi, the film's atom first); contacts within 1.17 times their covalent radii and 0.7 Å of both atoms' shortest: Mg–Bi 3.1 per nm² at 2.83–3.01 Å, Mg–K 8.5 per nm² at 3.19–3.96 Å, Sb–K 10.8 per nm² at 3.29–3.94 Å", "structure": {"cell_A": [[12.257, 0.0, 0.0], [-6.129, 10.615, 0.0], [0.0, 0.0, 60.48]], "symbols": "K K Bi K K K Bi K K K Bi K K K Bi K K K Bi K K K Bi K K K Bi K K K Bi K K K Bi K K K Bi K K K Bi K K K Bi K K K Bi K K K Bi K K K Bi K K K Bi K K K Bi K K K Bi K K K Bi K K K Bi K Mg Sb Ca Sb Mg Mg Sb Ca Sb Mg Mg Sb Ca Sb Mg Mg Sb Ca Sb Mg Mg Sb Ca Sb Mg Mg Sb Ca Sb Mg Mg Sb Ca Sb Mg Mg Sb Ca Sb Mg Mg Sb Ca Sb Mg Mg Sb Ca Sb Mg Mg Sb Ca Sb Mg Mg Sb Ca Sb Mg Mg Sb Ca Sb Mg Mg Sb Ca Sb Mg Mg Sb Ca Sb Mg Mg Sb Ca Sb Mg Mg Sb Ca Sb Mg Mg Sb Ca Sb Mg Mg Sb Ca Sb Mg Mg Sb Ca Sb Mg Mg Sb Ca Sb Mg", "substrate_atoms": 80, "positions_from_the_learned_potential_A": [[0.01, 3.54, 6.62], [0.01, 0.0, 8.46], [3.07, 1.77, 8.38], [-0.0, 3.54, 10.26], [3.06, 1.77, 12.07], [0.0, 0.0, 13.88], [-0.0, 3.54, 13.88], [3.06, 1.77, 15.7], [-0.0, 3.54, 17.5], [0.0, 0.0, 19.31], [3.06, 1.77, 19.31], [-0.0, 3.54, 21.13], [3.06, 1.77, 22.92], [0.0, 0.0, 24.74], [-0.0, 3.54, 24.74], [3.06, 1.77, 26.55], [0.04, 3.75, 28.37], [0.01, 0.09, 30.1], [2.91, 2.11, 30.08], [-0.71, 3.37, 31.73], [-3.06, 8.85, 6.62], [-3.06, 5.31, 8.46], [0.01, 7.08, 8.38], [-3.07, 8.84, 10.26], [-0.0, 7.08, 12.07], [-3.06, 5.31, 13.88], [-3.06, 8.85, 13.88], [-0.0, 7.08, 15.7], [-3.06, 8.85, 17.5], [-3.06, 5.31, 19.31], [-0.0, 7.08, 19.31], [-3.06, 8.85, 21.13], [-0.0, 7.08, 22.92], [-3.06, 5.31, 24.74], [-3.06, 8.85, 24.74], [-0.0, 7.08, 26.55], [-2.96, 8.6, 28.35], [-3.13, 5.47, 31.38], [-0.02, 7.13, 30.05], [-2.95, 9.66, 31.67], [6.13, 3.54, 6.62], [6.14, 0.0, 8.46], [9.2, 1.77, 8.38], [6.12, 3.54, 10.26], [9.19, 1.77, 12.07], [6.13, 0.0, 13.88], [6.13, 3.54, 13.88], [9.19, 1.77, 15.7], [6.13, 3.54, 17.5], [6.13, 0.0, 19.31], [9.19, 1.77, 19.31], [6.13, 3.54, 21.13], [9.19, 1.77, 22.92], [6.13, 0.0, 24.74], [6.13, 3.54, 24.74], [9.19, 1.77, 26.55], [6.16, 3.57, 28.42], [0.13, 10.59, 31.17], [9.06, 1.56, 30.08], [6.09, 3.59, 31.82], [3.07, 8.85, 6.62], [3.07, 5.31, 8.46], [6.14, 7.08, 8.38], [3.06, 8.84, 10.26], [6.13, 7.08, 12.07], [3.06, 5.31, 13.88], [3.06, 8.85, 13.88], [6.13, 7.08, 15.7], [3.06, 8.85, 17.5], [3.06, 5.31, 19.31], [6.13, 7.08, 19.31], [3.06, 8.85, 21.13], [6.13, 7.08, 22.92], [3.06, 5.31, 24.74], [3.06, 8.85, 24.74], [6.13, 7.08, 26.55], [2.88, 8.83, 28.35], [2.96, 5.35, 31.16], [6.42, 7.17, 30.09], [3.68, 8.56, 31.69], [0.86, 4.56, 53.86], [1.74, 2.03, 53.25], [3.49, 4.05, 51.3], [0.86, 4.56, 49.46], [1.74, 2.03, 48.53], [0.86, 4.56, 46.55], [1.74, 2.03, 45.62], [3.49, 4.05, 43.76], [0.86, 4.56, 41.9], [1.74, 2.03, 40.97], [0.86, 4.56, 38.99], [1.69, 2.0, 38.09], [3.31, 3.89, 36.32], [0.92, 4.6, 34.28], [2.1, 2.14, 32.98], [-2.64, 7.59, 53.86], [-1.76, 5.07, 53.25], [-0.01, 7.09, 51.3], [-2.64, 7.59, 49.46], [-1.76, 5.06, 48.53], [-2.64, 7.59, 46.55], [-1.76, 5.06, 45.62], [-0.01, 7.08, 43.76], [-2.64, 7.59, 41.9], [-1.76, 5.06, 40.97], [-2.64, 7.59, 38.99], [-1.78, 5.02, 38.13], [-0.18, 6.87, 36.37], [-2.63, 7.59, 34.27], [-0.07, 7.05, 32.88], [8.74, 3.04, 53.86], [9.62, 0.52, 53.25], [-0.88, 2.54, 51.3], [8.74, 3.04, 49.46], [9.62, 0.51, 48.53], [8.74, 3.04, 46.55], [9.62, 0.51, 45.62], [-0.89, 2.54, 43.76], [8.74, 3.04, 41.9], [9.62, 0.51, 40.97], [8.74, 3.04, 38.99], [9.68, 0.51, 38.1], [-0.9, 2.56, 36.05], [8.79, 3.27, 34.42], [9.41, 0.98, 33.01], [12.24, 0.01, 53.86], [6.99, 8.1, 53.25], [-3.51, 10.12, 51.3], [12.25, 0.01, 49.46], [6.99, 8.09, 48.53], [12.25, 0.01, 46.55], [6.99, 8.1, 45.62], [-3.51, 10.12, 43.76], [12.25, 0.01, 41.9], [6.99, 8.09, 40.97], [12.25, 0.01, 38.99], [7.0, 8.12, 38.08], [-3.82, 10.22, 36.05], [-0.03, 0.12, 33.79], [6.85, 7.93, 33.0], [5.24, 6.08, 53.86], [6.12, 3.55, 53.25], [7.87, 5.57, 51.3], [5.24, 6.07, 49.46], [6.12, 3.54, 48.53], [5.24, 6.07, 46.55], [6.12, 3.55, 45.62], [7.87, 5.57, 43.76], [5.24, 6.07, 41.9], [6.12, 3.54, 40.97], [5.24, 6.07, 38.99], [6.12, 3.56, 38.02], [8.05, 5.77, 36.23], [5.27, 6.13, 34.41], [6.16, 3.6, 34.99], [4.36, 1.53, 53.86], [-0.89, 9.61, 53.25], [7.0, 1.02, 51.3], [4.37, 1.52, 49.46], [-0.89, 9.61, 48.53], [4.37, 1.52, 46.55], [-0.89, 9.61, 45.62], [6.99, 1.02, 43.76], [4.37, 1.52, 41.9], [-0.89, 9.61, 40.97], [4.37, 1.52, 38.99], [-0.89, 9.61, 37.98], [7.28, 1.01, 36.29], [4.42, 1.56, 34.39], [-0.92, 9.63, 34.85], [1.74, 9.11, 53.86], [2.61, 6.58, 53.25], [4.37, 8.6, 51.3], [1.74, 9.11, 49.46], [2.62, 6.58, 48.53], [1.74, 9.11, 46.55], [2.62, 6.58, 45.62], [4.37, 8.6, 43.76], [1.74, 9.11, 41.9], [2.62, 6.58, 40.97], [1.74, 9.11, 38.99], [2.62, 6.6, 37.98], [4.6, 8.86, 36.09], [1.75, 9.2, 34.27], [2.65, 6.63, 34.79]], "relaxed_positions_A": [[0.01, 3.54, 6.62], [0.01, 0.0, 8.46], [3.07, 1.77, 8.38], [-0.0, 3.54, 10.26], [3.06, 1.77, 12.07], [0.0, 0.0, 13.88], [0.0, 3.54, 13.88], [3.06, 1.77, 15.7], [0.0, 3.54, 17.5], [0.0, 0.0, 19.31], [3.06, 1.77, 19.31], [0.0, 3.54, 21.13], [3.06, 1.77, 22.92], [0.0, 0.0, 24.74], [0.0, 3.54, 24.74], [3.06, 1.77, 26.55], [0.06, 3.75, 28.33], [0.02, 0.09, 30.07], [2.92, 2.1, 30.08], [-0.7, 3.39, 31.72], [-3.06, 8.85, 6.62], [-3.06, 5.31, 8.46], [0.01, 7.08, 8.38], [-3.07, 8.84, 10.26], [0.0, 7.08, 12.07], [-3.06, 5.31, 13.88], [-3.06, 8.85, 13.88], [0.0, 7.08, 15.7], [-3.06, 8.85, 17.5], [-3.06, 5.31, 19.31], [0.0, 7.08, 19.31], [-3.06, 8.85, 21.13], [0.0, 7.08, 22.92], [-3.06, 5.31, 24.74], [-3.06, 8.85, 24.74], [0.0, 7.08, 26.55], [-2.96, 8.61, 28.3], [-3.12, 5.47, 31.36], [-0.03, 7.11, 30.05], [-2.96, 9.62, 31.64], [6.13, 3.54, 6.62], [6.14, 0.0, 8.46], [9.2, 1.77, 8.38], [6.12, 3.54, 10.26], [9.19, 1.77, 12.07], [6.13, 0.0, 13.88], [6.13, 3.54, 13.88], [9.19, 1.77, 15.7], [6.13, 3.54, 17.5], [6.13, 0.0, 19.31], [9.19, 1.77, 19.31], [6.13, 3.54, 21.13], [9.19, 1.77, 22.92], [6.13, 0.0, 24.74], [6.13, 3.54, 24.74], [9.19, 1.77, 26.55], [6.15, 3.57, 28.37], [0.11, 10.58, 31.12], [9.06, 1.57, 30.08], [6.1, 3.58, 31.78], [3.07, 8.85, 6.62], [3.07, 5.31, 8.46], [6.14, 7.08, 8.38], [3.06, 8.84, 10.26], [6.13, 7.08, 12.07], [3.06, 5.31, 13.88], [3.06, 8.85, 13.88], [6.13, 7.08, 15.7], [3.06, 8.85, 17.5], [3.06, 5.31, 19.31], [6.13, 7.08, 19.31], [3.06, 8.85, 21.13], [6.13, 7.08, 22.92], [3.06, 5.31, 24.74], [3.06, 8.85, 24.74], [6.13, 7.08, 26.55], [2.86, 8.85, 28.3], [2.97, 5.35, 31.11], [6.41, 7.17, 30.11], [3.64, 8.57, 31.64], [0.86, 4.56, 53.9], [1.74, 2.03, 53.29], [3.5, 4.05, 51.33], [0.87, 4.55, 49.49], [1.74, 2.02, 48.56], [0.87, 4.55, 46.59], [1.74, 2.02, 45.65], [3.49, 4.05, 43.79], [0.87, 4.55, 41.93], [1.74, 2.02, 41.0], [0.87, 4.55, 39.02], [1.7, 2.0, 38.13], [3.31, 3.9, 36.34], [0.92, 4.59, 34.31], [2.12, 2.13, 32.97], [-2.64, 7.59, 53.9], [-1.76, 5.06, 53.29], [-0.0, 7.08, 51.33], [-2.63, 7.58, 49.49], [-1.76, 5.06, 48.56], [-2.63, 7.58, 46.59], [-1.76, 5.06, 45.65], [-0.01, 7.08, 43.79], [-2.63, 7.58, 41.93], [-1.76, 5.06, 41.0], [-2.63, 7.58, 39.02], [-1.77, 5.01, 38.17], [-0.18, 6.86, 36.37], [-2.63, 7.6, 34.3], [-0.07, 7.03, 32.88], [8.74, 3.04, 53.9], [9.62, 0.51, 53.29], [-0.88, 2.53, 51.33], [8.75, 3.04, 49.49], [9.62, 0.51, 48.56], [8.75, 3.04, 46.59], [9.62, 0.51, 45.65], [-0.88, 2.53, 43.79], [8.75, 3.04, 41.93], [9.62, 0.51, 41.0], [8.75, 3.04, 39.02], [9.68, 0.51, 38.13], [-0.88, 2.55, 36.04], [8.79, 3.26, 34.45], [9.4, 0.99, 33.0], [12.25, 0.01, 53.9], [7.0, 8.09, 53.29], [-3.51, 10.11, 51.33], [12.25, 0.0, 49.49], [7.0, 8.09, 48.56], [12.25, 0.0, 46.59], [7.0, 8.09, 45.65], [-3.51, 10.11, 43.79], [12.25, 0.0, 41.93], [7.0, 8.09, 41.0], [12.25, 0.0, 39.02], [7.0, 8.12, 38.11], [-3.82, 10.22, 36.04], [-0.04, 0.12, 33.82], [6.84, 7.91, 32.99], [5.24, 6.07, 53.9], [6.12, 3.54, 53.29], [7.88, 5.56, 51.33], [5.25, 6.07, 49.49], [6.12, 3.54, 48.56], [5.25, 6.07, 46.59], [6.12, 3.54, 45.65], [7.87, 5.56, 43.79], [5.25, 6.07, 41.93], [6.12, 3.54, 41.0], [5.25, 6.07, 39.02], [6.12, 3.55, 38.07], [8.06, 5.77, 36.24], [5.28, 6.14, 34.47], [6.16, 3.6, 34.97], [4.37, 1.52, 53.9], [-0.88, 9.61, 53.29], [7.0, 1.02, 51.33], [4.37, 1.52, 49.49], [-0.88, 9.61, 48.56], [4.37, 1.52, 46.59], [-0.88, 9.61, 45.65], [7.0, 1.01, 43.79], [4.37, 1.52, 41.93], [-0.88, 9.61, 41.0], [4.37, 1.52, 39.02], [-0.89, 9.61, 38.03], [7.29, 1.02, 36.31], [4.42, 1.55, 34.45], [-0.9, 9.63, 34.83], [1.74, 9.11, 53.9], [2.62, 6.58, 53.29], [4.37, 8.6, 51.33], [1.74, 9.1, 49.49], [2.62, 6.57, 48.56], [1.74, 9.1, 46.59], [2.62, 6.57, 45.65], [4.37, 8.6, 43.79], [1.74, 9.1, 41.93], [2.62, 6.57, 41.0], [1.74, 9.1, 39.02], [2.62, 6.59, 38.04], [4.61, 8.87, 36.08], [1.76, 9.2, 34.3], [2.66, 6.63, 34.77]], "largest_force_eV_per_A": 0.054}, "notes_on_the_results": {"warnings": ["Spin–orbit coupling may close or invert K₃Bi's gap, so its edges may be out by a few tenths of an eV.", "The joined cell has rearranged, moving an atom of K in K₃Bi by 1.2 Å and an atom of Mg in CaMg₂Sb₂ by 2.7 Å, and another search could end elsewhere.", "The comparison with measurements had no search of the whole zone, and took every spin–orbit shift from r²SCAN, so it doesn't test how the edges of K₃Bi are found here."]}, "run_times": ["structure search with the learned potential PET-MAD and D3 (185 atoms): 218 s on 16 vCPUs (Intel Xeon).", "r²SCAN+rVV10 potentials and edges of a bulk crystal in our DFT code, 2 runs (5 to 8 atoms): 6 to 8 s each on 16 vCPUs (AMD EPYC, Intel Xeon).", "HSE06 band edges of a bulk crystal in our DFT code, 2 runs (5 to 8 atoms): 7 to 17 s each on 16 vCPUs (AMD EPYC).", "r²SCAN+rVV10 relaxation of a slab in our DFT code, 3 runs (80 to 185 atoms): 54 to 1,027 s each on 16 vCPUs (Intel Xeon).", "r²SCAN+rVV10 single point of a slab in our DFT code, 3 runs (80 to 185 atoms): 52 to 609 s each on 16 vCPUs (Intel Xeon).", "HSE06 band edges of K₃Bi, at listed points and over the zone, in our DFT code (8 atoms): 13 s on 16 vCPUs (Intel Xeon).", "HSE06 band edges of K₃Bi over the zone, without and with spin–orbit coupling, each started from r²SCAN, in our DFT code (8 atoms): 55 s on 16 vCPUs (Intel Xeon).", "HSE06 band edges of CaMg₂Sb₂, at listed points and over the zone, in our DFT code (5 atoms): 18 s on 16 vCPUs (AMD EPYC)."]}